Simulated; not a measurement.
{"formula": "KScUSe5", "space_group": "Cmcm", "property": "Bader charges", "method": {"name": "r²SCAN+rVV10, with Bader's analysis of the density", "program": "our DFT code", "known_error": "In our tests on over 100 crystals, our DFT code's and VASP's mean charges of an element differed by 0.01 e in the median, and by about 0.3 e at most, in perchlorates, where our DFT code's match a calculation with all the electrons."}, "notes": ["Sites are numbered by element in the order of the structure's list, and are given only where an element's atoms differ by 0.05 e or more.", "A Bader charge is not an oxidation state: in a salt it's usually smaller, and in an alloy it also counts how the atoms share the space.", "Our own script averages the atoms' charges, and gives any maximum of the density on a bond between two like atoms of a non-metal or metalloid to those atoms.", "The values leave out spin–orbit coupling.", "The remaining notes are on the crystal's structure and ground state.", "A partly filled 5f shell has several states in r²SCAN, and a calculation can end in one that is up to 0.1 eV per atom above the lowest, with another gap and another ranking of the magnetic orders.", "The ground state's moments on uranium are the spins alone, without the orbital moments that spin–orbit coupling brings. The real moments on uranium, and their order, may be quite different, or they may vanish.", "r²SCAN puts the filled 5f levels of uranium too high and the empty ones too low, so the real gap may be much wider than r²SCAN's.", "r²SCAN+rVV10 can choose the wrong magnetic order, or give one to a crystal that really has none."], "caution": "The crystal's structure or ground state is in some doubt; see the notes after the results.", "values": {"mean_charges_e": {"K": 0.82, "Sc": 1.8, "U": 1.94, "Se": -0.91}, "charges_of_unlike_sites_e": {"Se1": -1.16, "Se2": -0.53, "Se3": -1.18}, "mean_basin_volumes_Å3": {"K": 21.1, "Sc": 10.7, "U": 19.7, "Se": 32.0}}, "structure": {"cell": {"a": 3.975, "b": 20.225, "c": 10.531}, "sites": [["K", "4c", 0, 0.1517, 0.25], ["Sc", "4a", 0, 0, 0], ["U", "4c", 0, 0.3727, 0.25], ["Se", "4c", 0, 0.9762, 0.25], ["Se", "8f", 0, 0.2165, 0.6373], ["Se", "8f", 0, 0.4091, 0.5209]], "relaxed_in": "r²SCAN+rVV10", "starting_structure": "a guess, made by putting other elements into another crystal's structure, and relaxing or resizing it with learned potentials"}, "ground_state": {"method": "r²SCAN+rVV10", "program": "our DFT code", "energy_above_hull_meV_per_atom": 0, "magnetic_order": "antiferromagnetic"}, "notes_on_the_results": {"notes": ["The remaining notes are on the crystal's structure and ground state.", "The ground state's band edges weren't searched for again with spin–orbit coupling, so its gap with that may be too wide."]}, "run_times": {"this_property": ["Our DFT code, r²SCAN+rVV10 single point with Bader charges, with its SCF unconverged (32 atoms, 80 k-points, spin-polarised): 22 min on 16 vCPUs (Intel Xeon).", "Our DFT code, r²SCAN+rVV10 single point with Bader charges (32 atoms, 80 k-points, spin-polarised): 37 min on 32 vCPUs (Intel Xeon).", "Together these used 26 vCPU-hours."]}}